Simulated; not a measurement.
{"material": "P6₃/mmc Ru(0001) on R3m BaTiO₃(11-20)", "family": "metals on semiconductors and insulators", "design": {"substrate": "BaTiO3 R3m", "film": "Ru", "fit": 1}, "method": "One abrupt interface between two stoichiometric slabs in vacuum, at 0 K, with the film strained to the substrate. Indices are on the axes of each space group's standard setting. Each crystal was relaxed beforehand in r²SCAN+rVV10 in VASP. The learned potential PET-MAD ranked its faces and endings, and with D3 chose the arrangement, and but for magnetic metals and some other magnets set the film's thinning and inner displacements and each slab's far face, which DFT holds as they are. r²SCAN+rVV10 in our DFT code (PAW, 480 eV, dipole correction) relaxed up to 6 Å on each side of the interface, and the same atoms of each slab alone, for up to three pairs of endings. The values are those of the pair with the highest work of separation less the cost of its two cuts, which is the potential's less what the bare slabs gain in DFT. Band edges are those of the unstrained bulk crystals in HSE06, plus any spin–orbit shift from r²SCAN in VASP, lined up by the atoms' potentials in each slab's middle, and followed to the interface along any field there.", "check_against_measurements": {"summary": "The barriers were compared with published measurements on 249 pairs, whatever face was measured and with a pair's two barriers related by its measured gap, and were 0.45 eV off for electrons and 0.53 for holes (root mean square), with the largest misses on wide gaps. Their differences between two substrates under one metal beat predicting none, though for electrons only narrowly without the gaps of over 5 eV, but those between two metals on one substrate didn't: they were 0.44 eV off against 0.38, though 70% of those measured at 0.2 eV or more had the right sign. The works were compared with those of 62 pairs, mostly from liquid drops on ceramics or glass and then raised by 28% (the median by which the solid metals' calculated surface energies exceed their liquids' measured surface tensions), and were 0.76 J/m² too high on average, most of all on nitrides, SiC and diamond, and their differences were worse than predicting none (1.04 against 0.54 J/m²). The dipole is unchecked. Where two metals' barriers were calculated to differ by 0.65 eV or more, the measured difference was typically a third of that, so a ranking of metals is the calculation's, and may not hold in real contacts. The 25 electron barriers that were calculated at 0.6 eV or less, with 1.5 eV or more for holes, were 0.5 eV too low on average. About a fifth of the library was added after this comparison: most of its magnets, ordered alloys and semimetals, every crystal of over 24 atoms, and those with Pr, Nd or a noble gas. Eleven electron barriers with those metals, seven of them Cr's, were then 0.77 eV off, or 0.43 without Cr on BN, which was 2.2 eV too low. Three more were stopped unfinished.", "properties": {"electron barrier": {"bar": "missed, with an error in a change of substrate of 0.63 eV, against a bar of 0.40 and 1.31 for predicting no change", "least_change_taken_as_resolved": "0.65 eV"}, "hole barrier": {"bar": "missed, with an error in a change of substrate of 0.80 eV, against a bar of 0.40 and 1.71 for predicting no change", "least_change_taken_as_resolved": "0.8 eV"}}, "failed": {"a barrier's change between two metals on one substrate": "an error of 0.44 eV, against a bar of 0.40 and 0.38 for predicting no change", "work of separation": "an error in a change of 1.04 J/m², against a bar of 0.45 and 0.54 for predicting no change"}}, "known_limit": "Against measurements of liquid metals on crystals with a gap, this method's works of separation did worse than predicting no change. They are those of ideal, clean faces, and can be many times the measured ones, above all on diamond, SiC and nitrides.", "warnings": ["Nothing tests how far the two crystals would react in time, or whether this interface could be grown. Other faces, endings or oxygen contents can give very different values."], "caution": "Some of these results are doubtful; see the notes after them.", "substrate": {"formula": "BaTiO3", "space_group": "R3m", "lattice_lengths_A": [5.654, 5.654, 6.944], "face": "(11-20)", "cells_in_the_ending": 1, "outer_planes_before_relaxing": "O, BaTiO at 1.4 Å, O₂ at 2.8 Å (the cut goes through a plane of O₂, and leaves it partly filled, with O)", "on_the_relaxed_bare_face": "each element's outermost atom lies at a depth of 0.0 Å for O, 1.0 Å for Ba and 1.2 Å for Ti", "hse06_gap_eV": 3.67, "r2scan_rvv10_gap_without_spin_orbit_coupling_eV": 2.6, "spin_orbit_coupling_included": true, "bare_ionisation_energy_eV": 7.01, "bare_electron_affinity_eV": 3.35}, "film": {"formula": "Ru", "space_group": "P6_3/mmc", "lattice_lengths_A": [2.699, 2.699, 4.267], "face": "(0001)", "cells_in_the_ending": 1, "outer_planes_before_relaxing": "Ru, Ru at 2.1 Å", "note": "The lattice lengths are the unstrained crystal's, and the bare levels the strained film's.", "bare_work_function_eV": 5.14}, "fit": "11 cells of Ru(0001) on 3 of BaTiO₃(11-20), with [5-4-10] along [0001], in 68.0 Å² and 171 atoms; the film is strained by +2.1% and −4.1% in the plane and +0.7% along its normal", "values": {"electron_barrier_eV": 0.26, "hole_barrier_eV": 3.4, "work_of_separation_J_per_m2": 1.32, "shortest_distance_across_A": 2.02, "interface_dipole_eV": 1.54}, "standard_errors": {"electron_barrier_eV": 0.2, "hole_barrier_eV": 0.2, "interface_dipole_eV": 0.2}, "definitions": {"electron_barrier_eV": "The substrate's conduction edge less the Fermi level.", "hole_barrier_eV": "The Fermi level less the substrate's valence edge.", "work_of_separation_J_per_m2": "The energy to part the interface into two relaxed slabs, with the film still strained.", "shortest_distance_across_A": "The shortest distance between an atom of the substrate and one of the film.", "interface_dipole_eV": "How far joining raises the film's levels against the substrate's, from where a common vacuum level puts them.", "standard_errors": "Rough allowances for tied endings, a field in a slab, charge in r²SCAN's bands or a semimetal's gap on the k-mesh. They aren't statistical, and leave out the method's own error."}, "search": ["the learned potential PET-MAD, with D3's dispersion, relaxed 32 placings, and has a work of separation of 1.34 J/m² for this one", "BaTiO₃ ends, before relaxing and in one cell of its face, in O, BaTiO at 1.4 Å, O₂ at 2.8 Å (the cut goes through a plane of O₂, and leaves it partly filled, with O)", "Ru ends, before relaxing and in one cell of its face, in Ru, Ru at 2.1 Å"], "other_endings": [], "bonding": "shortest distance across 2.02 Å (Ru–O, the film's atom first); contacts within 1.17 times their covalent radii and 0.7 Å of both atoms' shortest: Ru–O 5.9 per nm² at 2.02–2.20 Å, Ru–Ba 7.4 per nm² at 3.21–3.89 Å, Ru–Ti 1.5 per nm² at 3.57 Å", "structure": {"cell_A": [[4.017, 5.664, 0.0], [-7.988, 5.664, 0.0], [0.0, 0.0, 46.08]], "symbols": "O Ba Ti O O O Ba Ti O O O Ba Ti O O O Ba Ti O O O Ba Ti O O O Ba Ti O O O Ba Ti O O O Ba Ti O O O Ba Ti O O O Ba Ti O O O Ba Ti O O O Ba Ti O O O Ba Ti O O O Ba Ti O O O Ba Ti O O O Ba Ti O O O Ba Ti O O O Ba Ti O O O Ba Ti O O O Ba Ti O O O Ba Ti O O Ru Ru Ru Ru Ru Ru Ru Ru Ru Ru Ru Ru Ru Ru Ru Ru Ru Ru Ru Ru Ru Ru Ru Ru Ru Ru Ru Ru Ru Ru Ru Ru Ru Ru Ru Ru Ru Ru Ru Ru Ru Ru Ru Ru Ru Ru Ru Ru Ru Ru Ru Ru Ru Ru Ru Ru Ru Ru Ru Ru Ru Ru Ru Ru Ru Ru", "substrate_atoms": 105, "positions_from_the_learned_potential_A": [[-2.01, 9.9, 7.06], [-4.01, 5.64, 8.09], [-1.98, 8.7, 8.32], [-0.03, 8.33, 8.24], [-2.02, 9.82, 9.73], [-2.03, 6.91, 9.58], [0.02, 8.49, 11.09], [-1.93, 5.74, 11.04], [-4.06, 5.61, 11.04], [-2.02, 7.0, 12.46], [-2.02, 9.83, 12.49], [-3.99, 5.66, 13.89], [-1.94, 8.55, 13.89], [-0.05, 8.44, 13.89], [-2.02, 9.83, 15.28], [-2.02, 7.0, 15.32], [0.02, 8.49, 16.71], [-1.95, 5.72, 16.71], [-4.05, 5.6, 16.71], [-2.02, 7.0, 18.11], [-2.02, 9.83, 18.15], [-3.99, 5.66, 19.54], [-1.94, 8.55, 19.54], [-0.05, 8.44, 19.54], [-2.02, 9.82, 20.96], [-2.02, 6.99, 21.04], [0.01, 8.45, 22.33], [-1.93, 5.68, 22.38], [-4.07, 5.57, 22.41], [-2.06, 6.88, 23.9], [-2.02, 9.79, 23.81], [-4.02, 5.57, 25.3], [-1.95, 8.52, 25.1], [-0.09, 8.29, 25.13], [-2.03, 9.64, 26.6], [1.98, 4.23, 7.06], [4.0, 5.64, 8.09], [2.0, 3.03, 8.32], [-4.03, 8.33, 8.24], [1.97, 4.16, 9.73], [-6.03, 6.91, 9.58], [-3.98, 8.49, 11.09], [-5.93, 5.74, 11.04], [3.94, 5.61, 11.04], [-6.03, 7.0, 12.46], [1.97, 4.17, 12.49], [-3.97, 11.33, 13.89], [-5.94, 8.55, 13.89], [-4.05, 8.44, 13.89], [1.97, 4.17, 15.28], [-6.03, 7.0, 15.32], [-3.98, 8.49, 16.71], [-5.95, 5.72, 16.71], [3.95, 5.6, 16.71], [-6.03, 7.0, 18.11], [1.97, 4.17, 18.15], [-3.97, 11.33, 19.54], [-5.94, 8.55, 19.54], [-4.05, 8.44, 19.54], [1.97, 4.17, 20.95], [-6.02, 6.99, 21.03], [-3.97, 8.45, 22.34], [-5.94, 5.7, 22.38], [3.94, 5.58, 22.41], [-6.04, 6.89, 23.88], [1.97, 4.1, 23.71], [-3.95, 11.27, 25.36], [2.06, 2.91, 25.07], [-4.05, 8.31, 25.13], [2.02, 4.18, 26.36], [-2.03, 4.23, 7.06], [-0.0, 5.64, 8.09], [-2.0, 3.03, 8.32], [-0.04, 2.67, 8.24], [-2.03, 4.16, 9.73], [1.97, 6.91, 9.58], [0.0, 2.82, 11.09], [2.07, 5.74, 11.04], [-0.06, 5.61, 11.04], [1.98, 7.0, 12.46], [-2.03, 4.17, 12.49], [0.01, 5.66, 13.89], [-1.95, 2.89, 13.89], [-0.06, 2.77, 13.89], [-2.03, 4.17, 15.28], [1.98, 7.0, 15.32], [0.0, 2.83, 16.71], [2.05, 5.72, 16.71], [-0.05, 5.6, 16.71], [1.98, 7.0, 18.11], [-2.03, 4.17, 18.15], [0.01, 5.66, 19.54], [-1.95, 2.89, 19.54], [-0.06, 2.77, 19.54], [-2.03, 4.17, 20.95], [1.98, 7.0, 21.04], [0.01, 2.79, 22.33], [2.07, 5.68, 22.38], [-0.07, 5.58, 22.42], [1.97, 6.86, 23.91], [-2.03, 4.09, 23.73], [-0.01, 5.59, 25.35], [-1.94, 2.86, 25.06], [-0.05, 2.67, 25.17], [-2.15, 4.07, 26.39], [1.07, 1.62, 39.02], [-5.38, 7.43, 36.95], [1.05, 1.61, 34.79], [-5.39, 7.43, 32.66], [1.05, 1.62, 30.53], [-5.41, 7.39, 28.41], [-6.57, 4.71, 39.02], [-5.03, 4.86, 36.95], [-6.58, 4.7, 34.79], [-5.03, 4.86, 32.65], [-6.59, 4.69, 30.51], [-5.11, 4.84, 28.39], [-4.74, 8.83, 39.02], [-3.2, 8.98, 36.95], [-4.75, 8.82, 34.79], [-3.21, 8.97, 32.66], [-4.76, 8.82, 30.46], [-3.17, 8.97, 28.37], [-4.02, 3.68, 39.02], [-2.48, 3.83, 36.95], [-4.04, 3.67, 34.79], [-2.5, 3.82, 32.66], [-4.04, 3.68, 30.48], [-2.47, 3.83, 28.37], [-2.19, 7.8, 39.02], [-0.65, 7.95, 36.95], [-2.21, 7.79, 34.79], [-0.66, 7.95, 32.66], [-2.23, 7.79, 30.5], [-0.65, 7.89, 28.44], [-4.38, 6.26, 39.02], [-2.84, 6.4, 36.95], [-4.4, 6.25, 34.79], [-2.85, 6.4, 32.66], [-4.41, 6.24, 30.48], [-2.84, 6.41, 28.44], [-1.48, 2.65, 39.02], [0.06, 2.8, 36.95], [-1.5, 2.64, 34.79], [0.05, 2.8, 32.66], [-1.51, 2.64, 30.49], [0.04, 2.76, 28.43], [0.35, 6.77, 39.02], [1.89, 6.92, 36.95], [0.33, 6.76, 34.79], [1.88, 6.92, 32.67], [0.33, 6.77, 30.52], [1.87, 6.91, 28.43], [-1.84, 5.23, 39.02], [-0.3, 5.37, 36.95], [-1.85, 5.22, 34.79], [-0.3, 5.37, 32.66], [-1.88, 5.2, 30.52], [-0.33, 5.37, 28.5], [2.9, 5.74, 39.02], [-7.57, 5.89, 36.95], [2.88, 5.73, 34.79], [-7.58, 5.88, 32.66], [2.85, 5.72, 30.51], [-7.6, 5.91, 28.49], [0.71, 4.2, 39.02], [2.25, 4.34, 36.95], [0.69, 4.19, 34.79], [2.25, 4.34, 32.66], [0.71, 4.17, 30.51], [2.21, 4.34, 28.36]], "relaxed_positions_A": [[-2.01, 9.9, 7.06], [-4.01, 5.64, 8.09], [-1.98, 8.7, 8.32], [-0.03, 8.33, 8.24], [-2.02, 9.82, 9.73], [-2.03, 6.91, 9.58], [0.02, 8.49, 11.09], [-1.93, 5.74, 11.04], [-4.06, 5.61, 11.04], [-2.02, 7.0, 12.46], [-2.02, 9.83, 12.49], [-3.99, 5.66, 13.89], [-1.94, 8.55, 13.89], [-0.05, 8.44, 13.89], [-2.02, 9.83, 15.28], [-2.02, 7.0, 15.32], [0.02, 8.49, 16.71], [-1.95, 5.72, 16.71], [-4.05, 5.6, 16.71], [-2.02, 7.0, 18.11], [-2.02, 9.83, 18.15], [-3.99, 5.66, 19.54], [-1.94, 8.55, 19.54], [-0.05, 8.44, 19.54], [-2.02, 9.82, 20.94], [-2.03, 6.99, 21.01], [0.02, 8.45, 22.35], [-1.94, 5.68, 22.38], [-4.07, 5.58, 22.39], [-2.05, 6.89, 23.87], [-2.02, 9.8, 23.8], [-4.02, 5.59, 25.27], [-1.95, 8.52, 25.11], [-0.09, 8.31, 25.14], [-2.03, 9.63, 26.61], [1.98, 4.23, 7.06], [4.0, 5.64, 8.09], [2.0, 3.03, 8.32], [-4.03, 8.33, 8.24], [1.97, 4.16, 9.73], [-6.03, 6.91, 9.58], [-3.98, 8.49, 11.09], [-5.93, 5.74, 11.04], [3.94, 5.61, 11.04], [-6.03, 7.0, 12.46], [1.97, 4.17, 12.49], [-3.97, 11.33, 13.89], [-5.94, 8.55, 13.89], [-4.05, 8.44, 13.89], [1.97, 4.17, 15.28], [-6.03, 7.0, 15.32], [-3.98, 8.49, 16.71], [-5.95, 5.72, 16.71], [3.95, 5.6, 16.71], [-6.03, 7.0, 18.11], [1.97, 4.17, 18.15], [-3.97, 11.33, 19.54], [-5.94, 8.55, 19.54], [-4.05, 8.44, 19.54], [1.97, 4.17, 20.92], [-6.02, 7.0, 21.01], [-3.98, 8.46, 22.35], [-5.94, 5.7, 22.38], [3.95, 5.58, 22.38], [-6.05, 6.9, 23.84], [1.96, 4.11, 23.69], [-3.95, 11.27, 25.31], [2.05, 2.92, 25.09], [-4.05, 8.33, 25.11], [2.03, 4.21, 26.35], [-2.03, 4.23, 7.06], [-0.0, 5.64, 8.09], [-2.0, 3.03, 8.32], [-0.04, 2.67, 8.24], [-2.03, 4.16, 9.73], [1.97, 6.91, 9.58], [0.0, 2.82, 11.09], [2.07, 5.74, 11.04], [-0.06, 5.61, 11.04], [1.98, 7.0, 12.46], [-2.03, 4.17, 12.49], [0.01, 5.66, 13.89], [-1.95, 2.89, 13.89], [-0.06, 2.77, 13.89], [-2.03, 4.17, 15.28], [1.98, 7.0, 15.32], [0.0, 2.83, 16.71], [2.05, 5.72, 16.71], [-0.05, 5.6, 16.71], [1.98, 7.0, 18.11], [-2.03, 4.17, 18.15], [0.01, 5.66, 19.54], [-1.95, 2.89, 19.54], [-0.06, 2.77, 19.54], [-2.03, 4.17, 20.93], [1.98, 7.0, 21.01], [0.0, 2.79, 22.35], [2.07, 5.69, 22.39], [-0.07, 5.58, 22.39], [1.98, 6.88, 23.87], [-2.04, 4.1, 23.73], [0.01, 5.59, 25.29], [-1.95, 2.89, 25.11], [-0.06, 2.7, 25.16], [-2.11, 4.16, 26.39], [1.07, 1.64, 39.01], [-5.38, 7.45, 36.94], [1.05, 1.63, 34.78], [-5.37, 7.46, 32.63], [1.06, 1.63, 30.48], [-5.41, 7.41, 28.41], [-6.56, 4.73, 39.01], [-5.02, 4.88, 36.94], [-6.58, 4.72, 34.78], [-5.02, 4.88, 32.62], [-6.58, 4.71, 30.51], [-5.11, 4.86, 28.4], [-4.73, 8.85, 39.01], [-3.19, 9.0, 36.94], [-4.75, 8.84, 34.78], [-3.21, 8.99, 32.62], [-4.75, 8.83, 30.45], [-3.16, 8.97, 28.37], [-4.01, 3.7, 39.01], [-2.48, 3.85, 36.94], [-4.03, 3.69, 34.78], [-2.49, 3.84, 32.62], [-4.04, 3.69, 30.49], [-2.45, 3.83, 28.36], [-2.18, 7.82, 39.01], [-0.65, 7.97, 36.94], [-2.2, 7.81, 34.78], [-0.66, 7.97, 32.63], [-2.22, 7.8, 30.45], [-0.65, 7.92, 28.42], [-4.37, 6.28, 39.01], [-2.83, 6.42, 36.94], [-4.39, 6.27, 34.78], [-2.84, 6.42, 32.62], [-4.4, 6.26, 30.46], [-2.82, 6.43, 28.44], [-1.47, 2.67, 39.01], [0.07, 2.82, 36.94], [-1.49, 2.66, 34.78], [0.05, 2.82, 32.63], [-1.5, 2.65, 30.46], [0.04, 2.78, 28.43], [0.36, 6.79, 39.01], [1.9, 6.94, 36.94], [0.34, 6.78, 34.78], [1.9, 6.94, 32.63], [0.34, 6.78, 30.47], [1.88, 6.92, 28.42], [-1.83, 5.25, 39.01], [-0.29, 5.39, 36.94], [-1.85, 5.24, 34.78], [-0.3, 5.39, 32.62], [-1.87, 5.23, 30.5], [-0.32, 5.4, 28.49], [2.9, 5.76, 39.01], [-7.56, 5.91, 36.94], [2.88, 5.75, 34.78], [-7.58, 5.9, 32.62], [2.86, 5.74, 30.48], [-7.58, 5.93, 28.48], [0.72, 4.22, 39.01], [2.25, 4.36, 36.94], [0.7, 4.21, 34.78], [2.25, 4.36, 32.63], [0.69, 4.19, 30.52], [2.2, 4.35, 28.36]], "largest_force_eV_per_A": 0.05}, "notes_on_the_results": {"warnings": ["BaTiO₃'s bare levels, and so the dipole, are those of its partly filled plane, and may be far from a real surface's. So may the line-up, where the crystals hardly bond.", "The Fermi level has reached r²SCAN's own conduction band, whose carriers hold it back, so the barriers are less sure. The edges are read just behind the relaxed atoms."]}, "run_times": ["structure search with the learned potential PET-MAD and D3 (171 atoms): 311 s on 16 vCPUs (AMD EPYC).", "r²SCAN+rVV10 potentials and edges of a bulk crystal in our DFT code (5 atoms): 8 s on 16 vCPUs (Intel Xeon).", "HSE06 band edges of a bulk crystal in our DFT code (5 atoms): 6 s on 16 vCPUs (AMD EPYC).", "r²SCAN+rVV10 relaxation of a slab in our DFT code, 3 runs (66 to 171 atoms): 65 to 568 s each on 16 vCPUs (Intel Xeon).", "r²SCAN+rVV10 single point of a slab in our DFT code (171 atoms): 566 s on 60 vCPUs (Intel Xeon).", "r²SCAN+rVV10 single point of a slab in our DFT code, 2 runs (66 to 105 atoms): 54 to 178 s each on 16 vCPUs (Intel Xeon)."]}